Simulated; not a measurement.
{"reaction": "RhCl(CO)2 + H2 → RhH2Cl(CO)2", "what": "Oxidative addition in the gas: the metal inserts into the H–H bond of H2.", "about": "One reaction of two uncharged molecules in the gas. The first is a precursor for atomic layer or chemical vapour deposition, a fragment of one or the product of its earlier exchanges, and the other a co-reactant, etchant, by-product or radical that it may meet. Such reactions run where doses overlap, and are only analogues of those on a surface. The reaction was listed by rule, so the same pair may react faster in another way, and its molecules may never have been made. Each is taken as a monomer, though some, such as BH3 and many of Al's, dimerise. Formulas show which atoms are joined, and no multiple bonds.", "method": {"program": "PySCF 2.15.1, in Gaussian basis sets with density fitting. Elements beyond Kr have scalar-relativistic core potentials, and lighter ones no relativity.", "search": "The learned potential OrbMol-v2 searched each molecule's shapes, conformers and spins. It sought the path from random guesses with the bonds half made, and by drawing the free molecules together, and followed each saddle down on both sides. Isomers of one complex are taken to interconvert freely.", "structures": "The lowest few forms of each molecule and the lowest path's saddles were relaxed in ωB97X-D3(BJ), in def2-TZVP with def2-SVP on C and H. So were that path's intermediates, and the reactants' complex and the deepest one where the potential binds them by over 34 kJ/mol, in one whole spin. That functional also gave the harmonic vibrations (by finite differences), the dipoles, the Mayer bond orders and the Hirshfeld charges, whose free atoms are spherical, spin-restricted Hartree–Fock ones.", "energies": "Single points on those structures in def2-TZVPD, with no counterpoise correction. ωB97M-V is the main method, and each molecule has the spin that is lowest in it. Open shells are unrestricted, and so is a singlet saddle, pair's complex or molecule with a partly filled d shell, where ωB97X-D3(BJ) finds that lower. Those states were tested for stability only in that functional, from which the others start. The d⁰ molecules of Cr, Ru and Os were tested too, unless a doubt says otherwise, but are taken as open shells only where all four functionals prefer that by 8 kJ/mol or more, since exact exchange favours it. Other singlet molecules are restricted and untested. r²SCAN has no exact exchange, and usually puts barriers too low. Spin–orbit coupling is left out, but for the levels of free O, OH and halogen atoms, which are from separate first-order PBE0 runs in our DFT code.", "CCSD(T)": "On restricted Hartree–Fock orbitals with a frozen core, in def2-TZVPP, plus MP2's change on going to def2-QZVPP. It isn't extrapolated to a complete basis. Transition metals' outer s and p shells, and the d shells of Ga to Br and In to I, are correlated in these valence bases with no counterpoise correction, which overbinds their saddles and complexes (by up to 26 kJ/mol, or 39%, in a few tests in MP2).", "thermal_terms": "Ideal gases at 1 bar, of rigid rotors with unscaled harmonic vibrations, each in one conformer. The entropy of modes under about 100 cm⁻¹ is damped by Grimme's formula. All the methods share these terms.", "rates": "Transition-state theory from the free reactants over each saddle, with Eckart's tunnelling. That is in series with their meeting, as hard spheres 5 Å across, and with the products' parting, by detailed balance with such a meeting (or for a single product, with its falling apart at kT/h). They're forward rates, in the limit of high pressure, with any complex in a steady state. An error of 10 kJ/mol changes one eightfold at 300 °C. The shared entropies' error can be tenfold too, and isn't in the spread."}, "known_errors": ["Against measurements on small molecules, ωB97M-V missed three of our five marks. Its reaction enthalpies are off by 7 kJ/mol on average (8%) in 27 cases with no transition metal, which passed, and by 20 (24%) in 14 with one, which missed. Its 16 rates of abstraction are off threefold on average, which passed. Its 12 other rates are off twentyfold, and their changes between like cases by 106%, which missed. The worst are its only two of transition metals: Ti(NMe2)4 with NH3 is ten million times too slow, for no known reason, and Fe(CO)4 with H2, which changes spin, 20,000 times too fast. Its 20 activation energies are off by 7 kJ/mol (42%), which missed. In that order CCSD(T), which lacks that Ti case, is off by 6%, 16%, elevenfold, eightfold and 21%. Four more cases have no calculated rate. Nearly all the rates are of silanes and germanes, and none is of Mo, W, Ru, Rh or Ir, nor of an exchange between centres, a silylation, an addition to an oxo or a transfer of O.", "In 47 random cases with a rate, most of them small, a separate search from other random starts gave one over ten times higher in 1 (2%), by 300,000 times, and over ten times lower in 2.", "DFT refines only the potential's lowest saddle for a stage, unless that fails. "], "molecules": {"RhCl(CO)2": {"spin": "singlet", "charges_e": ["Rh +0.27"], "dipole_D": 3.4, "symmetry_number": 1}, "H2": {"spin": "singlet", "reacting_bonds": ["H–H 0.76 Å, order 1.00"], "dipole_D": 0.0, "symmetry_number": 2}, "RhH2Cl(CO)2": {"spin": "singlet", "reacting_bonds": ["Rh–H 1.54 Å, order 0.85"], "charges_e": ["Rh +0.22"], "dipole_D": 3.96, "symmetry_number": 2}}, "the_parted_bond_in_the_product": "H–H 1.48 Å, order 0.12", "reaction_enthalpy_at_298_K_kJ_mol": {"ωB97M-V": -38.5, "PW6B95-D3(BJ)": -19.1, "PBE0-D3(BJ)": -27.4, "r²SCAN-D4": -27.9, "CCSD(T)": -37.2, "range": "19.4 kJ/mol, 65% of their mean size", "signs": "agree"}, "of_which_zero_point_kJ_mol": 13.8, "reaction_entropy_at_298_K_J_mol_K": -119.1, "ωB97M-V_reaction_free_energy_at_1_bar_kJ_mol": {"100 °C": 6.1, "200 °C": 18.5, "300 °C": 30.9, "400 °C": 43.3}, "paths": [{"whole_spin": "singlet", "tries": 192, "path": "The lowest found. A lower one may exist.", "stages": [{"no_barrier": "On the potential the free reactants can fall together into an intermediate with both the old and the new bonds with no barrier. ωB97X-D3(BJ) single points at 22 places on that approach, from +2 to -61 kJ/mol over those molecules in their lowest spins, show none over 4 kJ/mol, though one between two of them wouldn't show, and that functional and basis tend to bind more than ωB97M-V does."}, {"saddle_between": "an intermediate with both the old and the new bonds and the product, by descents in DFT", "imaginary_mode_cm-1": "301i", "enthalpy_over_the_free_reactants_at_298_K_kJ_mol": {"ωB97M-V": -41.3, "PW6B95-D3(BJ)": -22.5, "PBE0-D3(BJ)": -30.6, "r²SCAN-D4": -29.7, "CCSD(T)": -40.7, "range": "18.8 kJ/mol, 57% of their mean size", "signs": "agree"}, "of_which_zero_point_kJ_mol": 11.1, "entropy_at_298_K_J_mol_K": -124.3, "parting": ["H–H 1.34 Å, order 0.19"], "forming": ["Rh–H 1.54 Å, order 0.80", "Rh–H 1.54 Å, order 0.80"], "charge_on_the_first_reactants_atoms_e": 0.05, "structure_Å": "Rh 0.00 0.00 0.00; C 0.50 -1.55 -1.07; O 0.78 -2.45 -1.69; C -0.50 1.54 1.07; O -0.80 2.44 1.69; Cl -2.05 -0.99 0.48; H 1.49 0.31 0.26; H 0.96 0.88 -0.83"}], "lowest_complexes_found": [{"what": "an intermediate with both the old and the new bonds", "enthalpy_over_the_free_reactants_at_298_K_kJ_mol": {"ωB97M-V": -45.0, "PW6B95-D3(BJ)": -37.8, "PBE0-D3(BJ)": -42.6, "r²SCAN-D4": -38.0, "range": "7.2 kJ/mol, 18% of their mean size", "signs": "agree"}, "entropy_at_298_K_J_mol_K": -111.0, "parting": ["H–H 0.81 Å, order 0.73"], "forming": ["Rh–H 1.81 Å, order 0.28", "Rh–H 1.81 Å, order 0.28"], "charge_on_the_first_reactants_atoms_e": -0.1}]}], "rates": {"°C": [100, 200, 300, 400], "log10_rate_constant_cm3_per_molecule_and_s": {"ωB97M-V": [-8.8, -9.0, -9.3, -9.6], "PW6B95-D3(BJ)": [-10.2, -10.6, -10.9, -11.1], "PBE0-D3(BJ)": [-9.2, -9.8, -10.2, -10.4], "r²SCAN-D4": [-9.2, -9.8, -10.2, -10.5], "CCSD(T)": [-8.8, -9.0, -9.4, -9.7], "range": [1.4, 1.6, 1.6, 1.5]}, "ωB97M-V_log10_chance_per_collision": [0.0, -0.2, -0.6, -1.0], "ωB97M-V_limited_at_300_°C_by": "a saddle", "ωB97M-V_tunnelling_factor_at_the_highest_saddle": [1.0, 1.0, 1.0, 1.0]}, "doubts": ["A single product has to lose its energy in collisions, so at a reactor's low pressure the rate can be far lower, or the product may fall apart in another way.", "Some of these results are doubtful; see the notes after them."], "notes_on_the_results": {"doubts": ["In ωB97X-D3(BJ) RhH2Cl(CO)2 has a singlet form at least 10 kJ/mol lower, in which a new H–H bond has formed, so it may not last.", "Its highest saddle lies below the free reactants in electronic energy, where transition-state theory overstates the rate."]}, "run_times": ["search over shapes, conformers and spins, with the learned potential OrbMol-v2, 3 runs (2 to 8 atoms): 12 to 29 s each on 4 vCPUs (AMD EPYC, Intel Xeon).", "ωB97X-D3(BJ) relaxations and vibrations, and single points in four functionals, in PySCF, 2 runs (6 to 8 atoms): 1,873 to 3,013 s each on 16 vCPUs (AMD EPYC).", "ωB97X-D3(BJ) relaxations and vibrations, and single points in four functionals, in PySCF (2 atoms): 8 s on 4 vCPUs (AMD EPYC).", "search for a reaction's path, with the learned potential OrbMol-v2, 2 runs (8 atoms): 115 to 321 s each on 16 vCPUs (AMD EPYC).", "ωB97X-D3(BJ) single points along a path, in PySCF (8 atoms): 256 s on 8 vCPUs (AMD EPYC).", "ωB97X-D3(BJ) saddle search and vibrations, and single points in four functionals, in PySCF (8 atoms): 520 s on 8 vCPUs (AMD EPYC).", "ωB97X-D3(BJ) relaxation of a complex, its vibrations, and single points in four functionals, in PySCF (8 atoms): 328 s on 8 vCPUs (AMD EPYC).", "CCSD(T) in a triple-zeta basis, and MP2 in that and a quadruple-zeta one, in PySCF, 2 runs (8 atoms): 525 to 589 s each on 16 vCPUs (AMD EPYC).", "CCSD(T) in a triple-zeta basis, and MP2 in that and a quadruple-zeta one, in PySCF (6 atoms): 564 s on 8 vCPUs (AMD EPYC).", "CCSD(T) in a triple-zeta basis, and MP2 in that and a quadruple-zeta one, in PySCF (2 atoms): 4 s on 4 vCPUs (AMD EPYC)."]}